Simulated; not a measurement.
{"formula": "ScPd2In7", "space_group": "I4/mmm", "property": "plasma frequency and Fermi velocity", "method": {"name": "r²SCAN", "program": "The DFT code and BoltzTraP2 26.3.1", "known_error": "In our tests on 28 metals, its plasma frequencies missed the measured ones by 13% in the median and were mostly too high, most of all in the magnets Fe and FeSn, at 1.7 and 2.6 times the measured."}, "notes": ["BoltzTraP2 interpolated the bands from 1624 irreducible k-points. The sums over the Fermi surface are at 300 K, without spin–orbit coupling. The plasma frequency is Drude's, unscreened. All electrons are taken to have one mean free path λ, which isn't calculated. Correlations that make electrons heavier are left out."], "values": {"plasma_frequency_eV": 5.06, "rms_fermi_velocity_1e5_m_per_s": 8.33, "resistivity_times_mean_free_path_1e-16_ohm_m2": 17.5, "lowest_plasma_frequency_eV": 3.99, "highest_plasma_frequency_eV": 5.52, "resistivity_times_mean_free_path_along_best_axis_1e-16_ohm_m2": 14.9, "resistivity_times_mean_free_path_along_worst_axis_1e-16_ohm_m2": 27.0}, "structure": {"cell": {"a": 4.543, "c": 21.395}, "sites": [["Sc", "2a", 0, 0, 0], ["Pd", "4e", 0, 0, 0.1723], ["In", "2b", 0, 0, 0.5], ["In", "4d", 0, 0.5, 0.25], ["In", "8g", 0, 0.5, 0.1027]], "relaxed_in": "r²SCAN", "starting_structure": "a guess, made by putting other elements into another crystal's structure, and relaxing or resizing it with learned potentials"}, "ground_state": {"method": "r²SCAN", "program": "dft", "energy_above_hull_meV_per_atom": 0, "magnetic_order": "none"}, "notes_on_the_results": {"notes": ["The plasma frequency is 5.52 eV in the ab plane and 3.99 along c, with a root mean square of 5.06. On their own k-mesh, these sums have 0.31 states per eV and atom at the Fermi level.", "The resistivity times λ is 14.9 × 10⁻¹⁶ Ω m² in the ab plane and 27.0 along c, with a harmonic mean of 17.5."]}, "run_times": {"this_property": ["r²SCAN single point with band energies (10 atoms, 243 k-points, bands at 48 k-points): 21 s on 4 vCPUs (AMD EPYC).", "r²SCAN single point with band energies, 8 runs (10 atoms, 243 k-points): from 12 s (bands at 108 k-points) to 40 s (bands at 1,624 k-points) on 16 vCPUs (AMD EPYC), summing to 2.8 min.", "BoltzTraP2, band interpolation and Boltzmann transport, 5 runs (10 atoms): from 11 s (6 bands, 48 irreducible k-points) to 28 s (7 bands, 1,624 irreducible k-points) on 4 vCPUs (Intel Xeon), summing to 76 s.", "Together these used 52 vCPU-minutes."]}}